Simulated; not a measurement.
{"series": "Reactions of MoI4 in the gas: insertion at Mo–I", "what_changes": "the other molecule", "about": "These values are gathered from the members' own records, and the series may have further members that aren't given here. A pair of members is compared in the methods that have both. The methods disagree on it if two put it in opposite orders, each by more than any stated margin, and it's otherwise too close to tell if one is within that margin. Signs are counted likewise. A percentage is null where the mean size is within the margin. Agreement between methods doesn't show that they're right.", "quantities": [{"quantity": "the reaction's enthalpy at 298 K, in kJ/mol", "methods_and_checks": ["Single points in def2-TZVPD in PySCF, on ωB97X-D3(BJ) structures (or in a few cases ωB97X-V's) that the learned potential OrbMol-v2 proposed, with harmonic thermal terms. Each is one reaction of free molecules in the gas, which was listed by rule, and the pair may react faster in another way. Against measurements on small molecules, ωB97M-V missed three of our five marks. Its reaction enthalpies are off by 7 kJ/mol on average (8%) in 27 cases with no transition metal, which passed, and by 20 (24%) in 14 with one, which missed. Its 16 rates of abstraction are off threefold on average, which passed. Its 12 other rates are off twentyfold, and their changes between like cases by 106%, which missed. The worst are its only two of transition metals: Ti(NMe2)4 with NH3 is ten million times too slow, for no known reason, and Fe(CO)4 with H2, which changes spin, 20,000 times too fast. Its 20 activation energies are off by 7 kJ/mol (42%), which missed. In that order CCSD(T), which lacks that Ti case, is off by 6%, 16%, elevenfold, eightfold and 21%. Four more cases have no calculated rate. Nearly all the rates are of silanes and germanes, and none is of Mo, W, Ru, Rh or Ir, nor of an exchange between centres, a silylation, an addition to an oxo or a transfer of O."], "members": [{"member": "MoI4 + SiCl2 → Mo(SiCl2I)I3 (MoI4 as a triplet) (Mo(SiCl2I)I3 as a triplet)", "note": "Its own record has doubts.", "ωB97M-V": -112.3, "PW6B95-D3(BJ)": -122.9, "PBE0-D3(BJ)": -134.7, "r²SCAN-D4": -120.7}, {"member": "MoI4 + SiF2 → Mo(SiF2I)I3 (MoI4 as a triplet) (Mo(SiF2I)I3 as a triplet)", "note": "Its own record has doubts.", "ωB97M-V": -114.5, "PW6B95-D3(BJ)": -116.9, "PBE0-D3(BJ)": -132.1, "r²SCAN-D4": -130.4}, {"member": "MoI4 + SiH2 → Mo(SiH2I)I3 (MoI4 as a triplet) (Mo(SiH2I)I3 as a triplet)", "note": "Its own record has doubts.", "ωB97M-V": -207.4, "PW6B95-D3(BJ)": -217.0, "PBE0-D3(BJ)": -226.1, "r²SCAN-D4": -215.6}], "agreement": {"margin": 4.0, "all methods": {"on_each_member's_sign": {"agree": 3, "disagree": 0}, "on_each_pair's_order": {"agree": 2, "disagree": 1}}, "PW6B95-D3(BJ) against ωB97M-V": {"on_each_member's_sign": {"agree": 3, "disagree": 0}, "on_each_pair's_order": {"agree": 2, "disagree": 0, "too_close_to_tell": 1}, "mean_difference": -7.53, "mean_absolute_difference_as_percent_of_the_mean_size": 5.2, "mean_absolute_difference_in_changes_between_members_as_percent_of_their_mean_size": 8.6}, "PBE0-D3(BJ) against ωB97M-V": {"on_each_member's_sign": {"agree": 3, "disagree": 0}, "on_each_pair's_order": {"agree": 2, "disagree": 0, "too_close_to_tell": 1}, "mean_difference": -19.6, "mean_absolute_difference_as_percent_of_the_mean_size": 13.5, "mean_absolute_difference_in_changes_between_members_as_percent_of_their_mean_size": 5.0}, "r²SCAN-D4 against ωB97M-V": {"on_each_member's_sign": {"agree": 3, "disagree": 0}, "on_each_pair's_order": {"agree": 2, "disagree": 0, "too_close_to_tell": 1}, "mean_difference": -10.8, "mean_absolute_difference_as_percent_of_the_mean_size": 7.5, "mean_absolute_difference_in_changes_between_members_as_percent_of_their_mean_size": 8.1}}}]}